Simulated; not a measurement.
{"series": "On CuI(110), one Cu atom takes one PMe₃ after another", "what_changes": "their number", "about": "These values are gathered from the members' own records, and the series may have further members that aren't given here. A pair of members is compared in the methods that have both. The methods disagree on it if two put it in opposite orders, each by more than any stated margin, and it's otherwise too close to tell if one is within that margin. Signs are counted likewise. A percentage is null where the mean size is within the margin. Agreement between methods doesn't show that they're right.", "quantities": [{"quantity": "the energy to take up the last ligand, in eV", "methods_and_checks": ["A model of a step in thermal atomic layer etching. Materials and reagents are varied systematically, so this pair needn't be a known or workable etch. Each value is the energy of its equation's right side less the left, so a large positive one is a very unfavourable step. What isn't in square brackets is a gas. Each gas is the one written molecule, though some would condense or form dimers, as those of Al and Ga do strongly. Plane-wave PAW DFT, with no zero-point terms. Learned potentials proposed the structures, r²SCAN+rVV10 converged them, and any other method is a single point on those. RPBE has no dispersion term, so can put a state that dispersion binds, as it does a large adsorbed molecule, far too high. This sort of step hasn't been checked against measurements on surfaces. With two or more ligands on the atom, one search alone can miss a far lower form. "], "members": [{"member": "1", "note": "[surface] + PMe₃ → [Cu with 1 PMe₃]. PMe₃ is trimethylphosphine. Its own record lists a doubt.", "r²SCAN+rVV10": -1.42, "HSE06-D3(BJ)": -1.39, "rev-vdW-DF2": -1.24, "RPBE": -0.49, "ωB97M-V": -1.22}, {"member": "2", "note": "[Cu with 1 PMe₃] + PMe₃ → [Cu with 2 PMe₃]. With 2 PMe₃, the Cu atom has moved 5.2 Å from its site, and is already partly removed. PMe₃ is trimethylphosphine. Its own record lists a doubt.", "r²SCAN+rVV10": -1.14, "HSE06-D3(BJ)": -0.99, "rev-vdW-DF2": -0.96, "RPBE": -0.13, "ωB97M-V": -0.92}], "agreement": {"margin": 0.03, "all methods but RPBE": {"on_each_member's_sign": {"agree": 2, "disagree": 0}, "on_each_pair's_order": {"agree": 1, "disagree": 0}}, "all methods": {"on_each_member's_sign": {"agree": 2, "disagree": 0}, "on_each_pair's_order": {"agree": 1, "disagree": 0}}, "HSE06-D3(BJ) against r²SCAN+rVV10": {"on_each_member's_sign": {"agree": 2, "disagree": 0}, "on_each_pair's_order": {"agree": 1, "disagree": 0}, "mean_difference": 0.09, "mean_absolute_difference_as_percent_of_the_mean_size": 7.0, "mean_absolute_difference_in_changes_between_members_as_percent_of_their_mean_size": 42.9}, "rev-vdW-DF2 against r²SCAN+rVV10": {"on_each_member's_sign": {"agree": 2, "disagree": 0}, "on_each_pair's_order": {"agree": 1, "disagree": 0}, "mean_difference": 0.18, "mean_absolute_difference_as_percent_of_the_mean_size": 14.1, "mean_absolute_difference_in_changes_between_members_as_percent_of_their_mean_size": 0.0}, "ωB97M-V against r²SCAN+rVV10": {"on_each_member's_sign": {"agree": 2, "disagree": 0}, "on_each_pair's_order": {"agree": 1, "disagree": 0}, "mean_difference": 0.21, "mean_absolute_difference_as_percent_of_the_mean_size": 16.4, "mean_absolute_difference_in_changes_between_members_as_percent_of_their_mean_size": 7.1}, "RPBE against r²SCAN+rVV10": {"on_each_member's_sign": {"agree": 2, "disagree": 0}, "on_each_pair's_order": {"agree": 1, "disagree": 0}, "mean_difference": 0.97, "mean_absolute_difference_as_percent_of_the_mean_size": 75.8, "mean_absolute_difference_in_changes_between_members_as_percent_of_their_mean_size": 28.6}}}, {"quantity": "the energy for the atom to leave with its ligands, in eV", "methods_and_checks": ["A model of a step in thermal atomic layer etching. Materials and reagents are varied systematically, so this pair needn't be a known or workable etch. Each value is the energy of its equation's right side less the left, so a large positive one is a very unfavourable step. What isn't in square brackets is a gas. Each gas is the one written molecule, though some would condense or form dimers, as those of Al and Ga do strongly. Plane-wave PAW DFT, with no zero-point terms. Learned potentials proposed the structures, r²SCAN+rVV10 converged them, and any other method is a single point on those. RPBE has no dispersion term, so can put a state that dispersion binds, as it does a large adsorbed molecule, far too high. This sort of step hasn't been checked against measurements on surfaces. With two or more ligands on the atom, one search alone can miss a far lower form. "], "members": [{"member": "1", "note": "[Cu with 1 PMe₃] → [vacancy] + CuI(PMe₃). In r²SCAN+rVV10 the vacancy can heal by 1.1 eV. Its own record lists a doubt.", "r²SCAN+rVV10": 2.66, "HSE06-D3(BJ)": 3.62, "rev-vdW-DF2": 2.21, "RPBE": 0.31, "ωB97M-V": 3.08}, {"member": "2", "note": "[Cu with 2 PMe₃] → [vacancy] + CuI(PMe₃)₂. With 2 PMe₃, the Cu atom has moved 5.2 Å from its site, and is already partly removed. In r²SCAN+rVV10 the vacancy can heal by 1.1 eV. Its own record lists a doubt.", "r²SCAN+rVV10": 2.7, "HSE06-D3(BJ)": 3.58, "rev-vdW-DF2": 2.28, "RPBE": -0.09, "ωB97M-V": 3.08}], "agreement": {"margin": 0.03, "all methods but RPBE": {"on_each_member's_sign": {"agree": 2, "disagree": 0}, "on_each_pair's_order": {"agree": 0, "disagree": 1}}, "all methods": {"on_each_member's_sign": {"agree": 1, "disagree": 1}, "on_each_pair's_order": {"agree": 0, "disagree": 1}}, "HSE06-D3(BJ) against r²SCAN+rVV10": {"on_each_member's_sign": {"agree": 2, "disagree": 0}, "on_each_pair's_order": {"agree": 0, "disagree": 1}, "mean_difference": 0.92, "mean_absolute_difference_as_percent_of_the_mean_size": 34.3, "mean_absolute_difference_in_changes_between_members_as_percent_of_their_mean_size": 200.0}, "rev-vdW-DF2 against r²SCAN+rVV10": {"on_each_member's_sign": {"agree": 2, "disagree": 0}, "on_each_pair's_order": {"agree": 1, "disagree": 0}, "mean_difference": -0.435, "mean_absolute_difference_as_percent_of_the_mean_size": 16.2, "mean_absolute_difference_in_changes_between_members_as_percent_of_their_mean_size": 75.0}, "ωB97M-V against r²SCAN+rVV10": {"on_each_member's_sign": {"agree": 2, "disagree": 0}, "on_each_pair's_order": {"agree": 0, "disagree": 0, "too_close_to_tell": 1}, "mean_difference": 0.4, "mean_absolute_difference_as_percent_of_the_mean_size": 14.9, "mean_absolute_difference_in_changes_between_members_as_percent_of_their_mean_size": 100.0}, "RPBE against r²SCAN+rVV10": {"on_each_member's_sign": {"agree": 1, "disagree": 1}, "on_each_pair's_order": {"agree": 0, "disagree": 1}, "mean_difference": -2.57, "mean_absolute_difference_as_percent_of_the_mean_size": 95.9, "mean_absolute_difference_in_changes_between_members_as_percent_of_their_mean_size": 1100.0}}}, {"quantity": "the energy of the whole removal from this site, in eV", "methods_and_checks": ["A model of a step in thermal atomic layer etching. Materials and reagents are varied systematically, so this pair needn't be a known or workable etch. Each value is the energy of its equation's right side less the left, so a large positive one is a very unfavourable step. What isn't in square brackets is a gas. Each gas is the one written molecule, though some would condense or form dimers, as those of Al and Ga do strongly. Plane-wave PAW DFT, with no zero-point terms. Learned potentials proposed the structures, r²SCAN+rVV10 converged them, and any other method is a single point on those. RPBE has no dispersion term, so can put a state that dispersion binds, as it does a large adsorbed molecule, far too high. This sort of step hasn't been checked against measurements on surfaces. With two or more ligands on the atom, one search alone can miss a far lower form. "], "members": [{"member": "1", "note": "[surface] + PMe₃ → [vacancy] + CuI(PMe₃). In r²SCAN+rVV10 the vacancy can heal by 1.1 eV. Its own record lists a doubt.", "r²SCAN+rVV10": 1.24, "HSE06-D3(BJ)": 2.22, "rev-vdW-DF2": 0.97, "RPBE": -0.18, "ωB97M-V": 1.86}, {"member": "2", "note": "[surface] + 2 PMe₃ → [vacancy] + CuI(PMe₃)₂. In r²SCAN+rVV10 the vacancy can heal by 1.1 eV. Its own record lists a doubt.", "r²SCAN+rVV10": 0.15, "HSE06-D3(BJ)": 1.2, "rev-vdW-DF2": 0.08, "RPBE": -0.7, "ωB97M-V": 0.94}], "agreement": {"margin": 0.03, "all methods but RPBE": {"on_each_member's_sign": {"agree": 2, "disagree": 0}, "on_each_pair's_order": {"agree": 1, "disagree": 0}}, "all methods": {"on_each_member's_sign": {"agree": 0, "disagree": 2}, "on_each_pair's_order": {"agree": 1, "disagree": 0}}, "HSE06-D3(BJ) against r²SCAN+rVV10": {"on_each_member's_sign": {"agree": 2, "disagree": 0}, "on_each_pair's_order": {"agree": 1, "disagree": 0}, "mean_difference": 1.02, "mean_absolute_difference_as_percent_of_the_mean_size": 146.0, "mean_absolute_difference_in_changes_between_members_as_percent_of_their_mean_size": 6.4}, "rev-vdW-DF2 against r²SCAN+rVV10": {"on_each_member's_sign": {"agree": 2, "disagree": 0}, "on_each_pair's_order": {"agree": 1, "disagree": 0}, "mean_difference": -0.17, "mean_absolute_difference_as_percent_of_the_mean_size": 24.5, "mean_absolute_difference_in_changes_between_members_as_percent_of_their_mean_size": 18.3}, "ωB97M-V against r²SCAN+rVV10": {"on_each_member's_sign": {"agree": 2, "disagree": 0}, "on_each_pair's_order": {"agree": 1, "disagree": 0}, "mean_difference": 0.705, "mean_absolute_difference_as_percent_of_the_mean_size": 101.4, "mean_absolute_difference_in_changes_between_members_as_percent_of_their_mean_size": 15.6}, "RPBE against r²SCAN+rVV10": {"on_each_member's_sign": {"agree": 0, "disagree": 2}, "on_each_pair's_order": {"agree": 1, "disagree": 0}, "mean_difference": -1.14, "mean_absolute_difference_as_percent_of_the_mean_size": 163.3, "mean_absolute_difference_in_changes_between_members_as_percent_of_their_mean_size": 52.3}}}, {"quantity": "the energy of the whole removal from the bulk crystal, in eV", "methods_and_checks": ["A model of a step in thermal atomic layer etching. Materials and reagents are varied systematically, so this pair needn't be a known or workable etch. Each value is the energy of its equation's right side less the left, so a large positive one is a very unfavourable step. What isn't in square brackets is a gas. Each gas is the one written molecule, though some would condense or form dimers, as those of Al and Ga do strongly. Plane-wave PAW DFT, with no zero-point terms. Learned potentials proposed the structures, r²SCAN+rVV10 converged them, and any other method is a single point on those. RPBE has no dispersion term, so can put a state that dispersion binds, as it does a large adsorbed molecule, far too high. This sort of step hasn't been checked against measurements on surfaces. With two or more ligands on the atom, one search alone can miss a far lower form. "], "members": [{"member": "1", "note": "[Cu's share of the crystal] + PMe₃ → CuI(PMe₃). Its own record lists a doubt.", "r²SCAN+rVV10": 0.21, "HSE06-D3(BJ)": 0.62, "rev-vdW-DF2": 0.09, "RPBE": -0.54, "ωB97M-V": 0.38}, {"member": "2", "note": "[Cu's share of the crystal] + 2 PMe₃ → CuI(PMe₃)₂. Its own record lists a doubt.", "r²SCAN+rVV10": -0.88, "HSE06-D3(BJ)": -0.41, "rev-vdW-DF2": -0.79, "RPBE": -1.05, "ωB97M-V": -0.54}], "agreement": {"margin": 0.03, "all methods but RPBE": {"on_each_member's_sign": {"agree": 2, "disagree": 0}, "on_each_pair's_order": {"agree": 1, "disagree": 0}}, "all methods": {"on_each_member's_sign": {"agree": 1, "disagree": 1}, "on_each_pair's_order": {"agree": 1, "disagree": 0}}, "HSE06-D3(BJ) against r²SCAN+rVV10": {"on_each_member's_sign": {"agree": 2, "disagree": 0}, "on_each_pair's_order": {"agree": 1, "disagree": 0}, "mean_difference": 0.44, "mean_absolute_difference_as_percent_of_the_mean_size": 80.7, "mean_absolute_difference_in_changes_between_members_as_percent_of_their_mean_size": 5.5}, "rev-vdW-DF2 against r²SCAN+rVV10": {"on_each_member's_sign": {"agree": 2, "disagree": 0}, "on_each_pair's_order": {"agree": 1, "disagree": 0}, "mean_difference": -0.015, "mean_absolute_difference_as_percent_of_the_mean_size": 19.3, "mean_absolute_difference_in_changes_between_members_as_percent_of_their_mean_size": 19.3}, "ωB97M-V against r²SCAN+rVV10": {"on_each_member's_sign": {"agree": 2, "disagree": 0}, "on_each_pair's_order": {"agree": 1, "disagree": 0}, "mean_difference": 0.255, "mean_absolute_difference_as_percent_of_the_mean_size": 46.8, "mean_absolute_difference_in_changes_between_members_as_percent_of_their_mean_size": 15.6}, "RPBE against r²SCAN+rVV10": {"on_each_member's_sign": {"agree": 1, "disagree": 1}, "on_each_pair's_order": {"agree": 1, "disagree": 0}, "mean_difference": -0.46, "mean_absolute_difference_as_percent_of_the_mean_size": 84.4, "mean_absolute_difference_in_changes_between_members_as_percent_of_their_mean_size": 53.2}}}]}